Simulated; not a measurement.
{"series": "Local modes of N_O–N_O(+4) across hosts", "what_changes": "the host", "about": "These values are gathered from the members' own records, and the series may have further members that aren't given here. A pair of members is compared in the methods that have both. The methods disagree on it if two put it in opposite orders, each by more than any stated margin, and it's otherwise too close to tell if one is within that margin. Signs are counted likewise. A percentage is null where the mean size is within the margin. Agreement between methods doesn't show that they're right.", "quantities": [{"quantity": "the harmonic wavenumber of the highest local vibrational mode of the defect's light atoms and their neighbours, in cm⁻¹", "methods_and_checks": ["Plane-wave PAW DFT in VASP, by finite displacements, in cells of 64 to 224 sites. Each method relaxes the defect itself, on one fixed lattice. A mode counts as local only outside the host's phonon bands, so a defect with none may still vibrate faster than one whose mode lies in a gap between them. Another method's value is for the mode that is highest in r²SCAN, though it may not be that method's own highest. It's r²SCAN's value times their ratio, which may be from a smaller cell or fewer k-points. A small v is a vacancy. For modes of heavier atoms, r²SCAN passed a check against 45 measured lines in semiconductors, with none in an oxide. It found no mode for one. Its harmonic values of the rest were 2.0% off on average and 9% at worst, and its changes between defects in one host were 8% off, with the right sign in 269 of the 270 that were over 3%. HSE06 was about 2% off, and PBEsol and RPBE 3 to 4% too low."], "members": [{"member": "Hf₀.₅Zr₀.₅O₂ in hafnia's polar orthorhombic form, with Hf and Zr in alternate (001) planes", "note": "In r²SCAN it lies 181% above the host's phonon bands. The light atom with the largest share is N (51%), which is nearest to N at 1.12 Å and Hf at 2.37 Å.", "r²SCAN": 2203.0, "HSE06": 2346.0, "PBEsol": 2114.0, "RPBE": 2110.0}, {"member": "anatase TiO₂", "note": "In r²SCAN it lies 164% above the host's phonon bands. The light atom with the largest share is N (50%), which is nearest to N at 1.11 Å and Ti at 2.42 Å.", "r²SCAN": 2340.0, "PBEsol": 2260.0, "RPBE": 2252.0}, {"member": "bixbyite Y₂O₃", "note": "In r²SCAN it lies 249% above the host's phonon bands. The light atom with the largest share is N (50%), which is nearest to N at 1.12 Å and Y at 2.66 Å.", "r²SCAN": 2163.0, "HSE06": 2331.0, "PBEsol": 2061.0, "RPBE": 2064.0}, {"member": "hexagonal La₂O₃", "note": "In r²SCAN it lies 308% above the host's phonon bands. The light atom with the largest share is N (50%), which is nearest to N at 1.11 Å and La at 2.70 Å.", "r²SCAN": 2251.0, "HSE06": 2409.0, "PBEsol": 2171.0, "RPBE": 2154.0}, {"member": "monoclinic HfO₂", "note": "In r²SCAN it lies 172% above the host's phonon bands. The light atom with the largest share is N (50%), which is nearest to N at 1.12 Å and Hf at 2.55 Å.", "r²SCAN": 2235.0, "HSE06": 2391.0, "PBEsol": 2141.0, "RPBE": 2138.0}, {"member": "monoclinic ZrO₂", "note": "In r²SCAN it lies 181% above the host's phonon bands. The light atom with the largest share is N (50%), which is nearest to N at 1.11 Å and Zr at 2.57 Å.", "r²SCAN": 2264.0, "HSE06": 2409.0, "PBEsol": 2173.0, "RPBE": 2171.0}, {"member": "polar orthorhombic HfO₂", "note": "In r²SCAN it lies 179% above the host's phonon bands. The light atom with the largest share is N (51%), which is nearest to N at 1.12 Å and Hf at 2.37 Å.", "r²SCAN": 2193.0, "HSE06": 2339.0, "PBEsol": 2104.0, "RPBE": 2098.0}, {"member": "rhombohedral LaAlO₃", "note": "In r²SCAN it lies 193% above the host's phonon bands. The light atom with the largest share is N (50%), which is nearest to N at 1.12 Å and Al at 2.26 Å. Its form may be metastable in r²SCAN.", "r²SCAN": 2247.0, "HSE06": 2402.0, "PBEsol": 2154.0, "RPBE": 2147.0}, {"member": "rock-salt MgO", "note": "In r²SCAN it lies 201% above the host's phonon bands. The light atom with the largest share is N (51%), which is nearest to N at 1.13 Å and Mg at 2.17 Å.", "r²SCAN": 2112.0, "HSE06": 2303.0, "PBEsol": 2034.0, "RPBE": 2005.0}], "agreement": {"margin": 10.0, "all methods": {"on_each_member's_sign": {"agree": 9, "disagree": 0}, "on_each_pair's_order": {"agree": 30, "disagree": 0, "too_close_to_tell": 6}}, "PBEsol against r²SCAN": {"on_each_member's_sign": {"agree": 9, "disagree": 0}, "on_each_pair's_order": {"agree": 33, "disagree": 0, "too_close_to_tell": 3}, "mean_difference": -88.4, "mean_absolute_difference_as_percent_of_the_mean_size": 4.0, "mean_absolute_difference_in_changes_between_members_as_percent_of_their_mean_size": 12.1}, "RPBE against r²SCAN": {"on_each_member's_sign": {"agree": 9, "disagree": 0}, "on_each_pair's_order": {"agree": 33, "disagree": 0, "too_close_to_tell": 3}, "mean_difference": -96.6, "mean_absolute_difference_as_percent_of_the_mean_size": 4.3, "mean_absolute_difference_in_changes_between_members_as_percent_of_their_mean_size": 8.1}, "HSE06 against r²SCAN": {"on_each_member's_sign": {"agree": 8, "disagree": 0}, "on_each_pair's_order": {"agree": 23, "disagree": 0, "too_close_to_tell": 5}, "mean_difference": 158.0, "mean_absolute_difference_as_percent_of_the_mean_size": 7.1, "mean_absolute_difference_in_changes_between_members_as_percent_of_their_mean_size": 28.7}}}]}